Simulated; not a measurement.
{"formula": "Ta9NbO25", "space_group": "I-4", "property": "lattice thermal conductivity", "of": {"temperature_K": 300}, "method": {"name": "the phonons' Boltzmann equation with three-phonon, four-phonon and isotope scattering, and wave-like tunnelling between branches, on forces from r²SCAN", "program": "The DFT code, phono3py 4.13 and FourPhonon 1.3, with our own scripts for the force constants", "known_error": "Our test against measurement left out runs that failed such a check."}, "notes": ["The crystal is taken as perfectly ordered, and any mixing of its elements on one kind of site, as in a solid solution, would usually lower the conductivity, and greatly if their masses differ widely.", "An element's sites are numbered in the order in which the structure lists them.", "Wavevectors q are in the reciprocal axes of the conventional cell.", "The values leave out spin–orbit coupling.", "The remaining notes are on the crystal's structure and ground state.", "In a wide-gap oxide of Ti, V, Nb, Ta, Mo or W, the gap in r²SCAN is typically 0 to 15% below the measured edge of absorption, by our tests."], "caution": "Some of these results are doubtful; see the notes after them.", "structure": {"cell": {"a": 15.835, "c": 3.821}, "sites": [["Ta", "2a", 0, 0, 0], ["Ta", "8g", 0.1008, 0.22, 0.0051], ["Ta", "8g", 0.1207, 0.6795, 0.9912], ["Nb", "2c", 0, 0.5, 0.25], ["O", "2b", 0, 0, 0.5], ["O", "8g", 0.0129, 0.7217, 0.9999], ["O", "8g", 0.0507, 0.1157, 0.0031], ["O", "8g", 0.0598, 0.4221, 0.5085], ["O", "8g", 0.1124, 0.2517, 0.5048], ["O", "8g", 0.1497, 0.6606, 0.4936], ["O", "8g", 0.177, 0.7859, 0.9957]], "relaxed_in": "r²SCAN", "starting_structure": "a guess, made by putting other elements into another crystal's structure, and relaxing or resizing it with learned potentials"}, "values": {"conductivity_W_per_m_K": null}, "ground_state": {"method": "r²SCAN", "program": "dft", "energy_above_hull_meV_per_atom": 0, "magnetic_order": "none"}, "notes_on_the_results": {"notes": ["The conductivity isn't settled, since the mesh of phonons is too coarse for it.", "The solution itself came to 4.27 W/(m K), as a mean over directions. That and the figures below may be far off, and count as no values. The force constants were fitted to the forces in 70 randomly displaced supercells, with Born charges found by perturbation theory with r²SCAN.", "By direction, the solution came to 3.15 W/(m K) in the plane of a and b, and 6.51 along c.", "The heat capacity is 2.29 MJ/(m³ K). In displacements as large as classical thermal motion's, the cubic forces are 14% of the harmonic ones. The strongest bonds set that figure, which says little of a loosely held atom. Over all the modes, most of which carry little heat, the phonons' widths are on average 2.6% of their frequencies. Four-phonon collisions make 12% of the scattering of those that carry the heat.", "Half of the heat is carried by phonons below 56 cm⁻¹, and nine tenths below 247, in a spectrum that reaches 1051. Half is carried by free paths of over 21 nm, in modes that hold 0.85% of the heat capacity. Half is carried by phonons that are faster than 2.7 km/s, and half by those that live longer than 9.5 ps. These medians follow whichever modes still carry the heat, so more scattering can raise them. Those figures are of the mean over directions. In the worst one, half of the heat is carried by modes that hold 0.09% of the heat capacity, and the carriers' velocities have a median component that way of 2.3 km/s, and their lifetimes a median of 24 ps. In the best, those are 1.4%, 2.7 km/s and 4.0 ps.", "By frequency, in steps of 50 cm⁻¹ from zero, the shares of the heat are 47, 24, 14, 3, 3, 2, 2 and 1%, with 5% above 400. By branch, counted from the lowest at each wavevector, the first 6 carry 24, 22, 4, 5, 2 and 2%, and the other 99 together 41%.", "These are the 8 modes with the largest shares of the heat on this mesh of 162 wavevectors, each with its number of equivalent wavevectors, its frequency, speed and lifetime, and their joint share: branch 2 at q = (1/3, 0, 0), ×4, 24 cm⁻¹, 4.9 km/s, 26 ps, 6.2%; branch 1 at q = (1/3, 0, 0), ×4, 17 cm⁻¹, 2.4 km/s, 110 ps, 5.9%; branch 2 at q = (1/3, 1/3, 0), ×4, 33 cm⁻¹, 5.0 km/s, 26 ps, 5.7%; branch 1 at q = (1/3, 0, 1/9), ×8, 34 cm⁻¹, 2.9 km/s, 28 ps, 5.1%; branch 4 at q = (1/3, 0, 0), ×4, 44 cm⁻¹, 6.0 km/s, 12 ps, 4.1%; branch 2 at q = (0, 0, 1/9), ×2, 27 cm⁻¹, 2.7 km/s, 69 ps, 3.6%; branch 1 at q = (0, 0, 1/9), ×2, 27 cm⁻¹, 2.7 km/s, 69 ps, 3.6%; branch 2 at q = (1/3, 0, 1/9), ×8, 40 cm⁻¹, 3.2 km/s, 14 ps, 3.1%. The modes nearest Γ also stand for the longer waves that the mesh misses, so their shares, and those of the lowest frequencies, depend on the mesh.", "It would be 12% higher without four-phonon scattering, the same with one isotope of each element, and 1% lower by relaxation times, which treat every collision as resisting the flow. Tunnelling between modes gives 19% of it, or 0.81 W/(m K), which is left out of the shares of the heat above. Our own correction for the longest sound waves, which phono3py's mesh samples poorly, gives 13% of the conductivity. In grains of 100 nm, whose walls scatter every phonon, it is 3.17 W/(m K), or 74% as much. That includes 0.81 W/(m K) of tunnelling, which was calculated again with the walls' scattering added to the modes' widths. Of the heat in those grains, tunnelling aside, half is carried below 86 cm⁻¹ and nine tenths below 319, and the lowest three branches carry 35%. With tunnelling, the conductivity within such a grain is 2.13 W/(m K) along a, 2.13 along b and 5.25 along c. Tunnelling isn't calculated again for the mean values without four-phonon scattering and with one isotope of each element, but is held at 0.81 W/(m K).", "By the fitted force constants, the lowest optical mode at Γ is 42 cm⁻¹, moving the atoms mostly along c, with 90% of its kinetic energy on Ta (82% on Ta1); and the lowest mode of the waves that double the cell, at q = (1/2, 1/2, 0), is 32 cm⁻¹, moving the atoms mostly along c, with 88% of its kinetic energy on Ta (58% on Ta1 and 21% on Ta2) and 12% on O. Under 40 cm⁻¹ the fit can be off by tens of cm⁻¹, and can hide a weak instability. A mode can be low because its atoms are heavy, so these shares needn't show which atom is held most loosely.", "A separate calculation of its harmonic spectrum, by frozen waves, found no imaginary mode at its own wavevectors."]}, "run_times": {"this_property": ["Drawing of randomly displaced supercells: 5 s on 4 vCPUs (AMD EPYC).", "r²SCAN single point, 74 runs: from 7 s (105 atoms, 2 k-points) to 43 s (175 atoms, 4 k-points) on 16 vCPUs, summing to 25 min.", "r²SCAN DFPT permittivity and Born charges with their ground state (35 atoms, 24 k-points, further k-points of its own for the field's response): 26 s on 16 vCPUs (AMD EPYC).", "phono3py and FourPhonon, phonon Boltzmann transport with three-phonon scattering and randomly sampled four-phonon processes, after a fit of force constants to given forces (35 atoms, 162 three-phonon q-points): 14 min on 16 vCPUs (AMD EPYC).", "Together these used 11 vCPU-hours."]}}